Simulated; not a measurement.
{"series": "Adsorption of the compounds SiX4 on Si₀.₅Ge₀.₅(100), with OH on each dimer's Si and H on its Ge, on alternate sides of the row, beyond DFT", "what_changes": "the ligands", "about": "These values are gathered from the members' own records, and the series may have further members that aren't given here. A pair of members is compared in the methods that have both. The methods disagree on it if two put it in opposite orders, each by more than any stated margin, and it's otherwise too close to tell if one is within that margin. Signs are counted likewise. A percentage is null where the mean size is within the margin. Agreement between methods doesn't show that they're right.", "quantities": [{"quantity": "adsorption energy, in eV", "methods_and_checks": ["Plane-wave PAW DFT, with one adsorbate in a periodic slab's cell. A learned potential proposed the poses, r²SCAN+rVV10 relaxed the best, and the other functionals took its lowest structure, which they relaxed again on metals and left as it was elsewhere, so another form may be lower in them. Each value is for the lowest structure found in which the adsorbate stays whole, counted from the clean slab and the free adsorbate, and is negative for binding. A member that reacted in every start, or in effect in its lowest structure, is missing. Reactions weren't searched for and no barrier was calculated, so a member with no remark on a lower product may be only metastable too. Members can also differ in their cell, as each one's coverage shows, and unlike surfaces in their slab's thickness and in how fully they're ended. The methods beyond DFT are single points on r²SCAN+rVV10's structures. The RPA takes the whole slab and PBEsol's orbitals, and rSE adds renormalised single excitations. A CCSD(T)-corrected value is RPA+rSE's on the slab, or failing that r²SCAN+rVV10's, plus CCSD(T)'s difference from it on a capped cluster."], "members": [{"member": "SiH4", "note": "0.8 per nm²; no bond to the surface; in r²SCAN+rVV10 its class is unchecked against measurements; in RPA+rSE its class is unchecked against measurements", "RPA+rSE": -0.31, "RPA": -0.22, "r²SCAN+rVV10": -0.29, "rev-vdW-DF2": -0.27, "RPBE-D3": -0.24, "HSE06-D3": -0.37, "ωB97M-V": -0.35}, {"member": "SiCl4", "note": "0.8 per nm²; hydrogen-bonded; in r²SCAN+rVV10 its class is unchecked against measurements; in RPA+rSE its class is unchecked against measurements", "RPA+rSE": -0.36, "RPA": -0.28, "r²SCAN+rVV10": -0.36, "rev-vdW-DF2": -0.33, "RPBE-D3": -0.37, "HSE06-D3": -0.46, "ωB97M-V": -0.4}], "agreement": {"margin": 0.05, "all methods": {"on_each_member's_sign": {"agree": 2, "disagree": 0}, "on_each_pair's_order": {"agree": 0, "disagree": 0, "too_close_to_tell": 1}}, "RPA against RPA+rSE": {"on_each_member's_sign": {"agree": 2, "disagree": 0}, "on_each_pair's_order": {"agree": 0, "disagree": 0, "too_close_to_tell": 1}, "mean_difference": 0.085, "mean_absolute_difference_as_percent_of_the_mean_size": 25.4, "mean_absolute_difference_in_changes_between_members_as_percent_of_their_mean_size": null}, "r²SCAN+rVV10 against RPA+rSE": {"on_each_member's_sign": {"agree": 2, "disagree": 0}, "on_each_pair's_order": {"agree": 0, "disagree": 0, "too_close_to_tell": 1}, "mean_difference": 0.01, "mean_absolute_difference_as_percent_of_the_mean_size": 3.0, "mean_absolute_difference_in_changes_between_members_as_percent_of_their_mean_size": null}, "rev-vdW-DF2 against RPA+rSE": {"on_each_member's_sign": {"agree": 2, "disagree": 0}, "on_each_pair's_order": {"agree": 0, "disagree": 0, "too_close_to_tell": 1}, "mean_difference": 0.035, "mean_absolute_difference_as_percent_of_the_mean_size": 10.4, "mean_absolute_difference_in_changes_between_members_as_percent_of_their_mean_size": null}, "RPBE-D3 against RPA+rSE": {"on_each_member's_sign": {"agree": 2, "disagree": 0}, "on_each_pair's_order": {"agree": 0, "disagree": 0, "too_close_to_tell": 1}, "mean_difference": 0.03, "mean_absolute_difference_as_percent_of_the_mean_size": 11.9, "mean_absolute_difference_in_changes_between_members_as_percent_of_their_mean_size": null}, "HSE06-D3 against RPA+rSE": {"on_each_member's_sign": {"agree": 2, "disagree": 0}, "on_each_pair's_order": {"agree": 0, "disagree": 0, "too_close_to_tell": 1}, "mean_difference": -0.08, "mean_absolute_difference_as_percent_of_the_mean_size": 23.9, "mean_absolute_difference_in_changes_between_members_as_percent_of_their_mean_size": null}, "ωB97M-V against RPA+rSE": {"on_each_member's_sign": {"agree": 2, "disagree": 0}, "on_each_pair's_order": {"agree": 0, "disagree": 0, "too_close_to_tell": 1}, "mean_difference": -0.04, "mean_absolute_difference_as_percent_of_the_mean_size": 11.9, "mean_absolute_difference_in_changes_between_members_as_percent_of_their_mean_size": null}}}]}